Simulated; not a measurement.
{"material": "Fm-3m MgS(100) on P-1 CaGe₂O₅(10-1)", "family": "junctions of semiconductors and insulators", "design": {"substrate": "CaGe2O5", "film": "MgS", "fit": 1}, "method": "One abrupt interface between two stoichiometric slabs in vacuum, at 0 K, with the film strained to the substrate. Indices are on the axes of each space group's standard setting. Each crystal was relaxed beforehand in r²SCAN+rVV10 in VASP. The learned potential PET-MAD ranked its faces and endings, and with D3 chose the arrangement, and but for magnetic metals and some other magnets set the film's thinning and inner displacements and each slab's far face, which DFT holds as they are. r²SCAN+rVV10 in our DFT code (PAW, 480 eV, dipole correction) relaxed up to 6 Å on each side of the interface, and the same atoms of each slab alone, for up to three pairs of endings. The values are those of the pair with the highest work of separation less the cost of its two cuts, which is the potential's less what the bare slabs gain in DFT. Band edges are those of the unstrained bulk crystals in HSE06, plus any spin–orbit shift from r²SCAN in VASP, lined up by the atoms' potentials in each slab's middle, and followed to the interface along any field there.", "check_against_measurements": {"summary": "The valence offsets were compared with published measurements on 103 pairs, whatever face was measured, and the conduction offsets on 40, many of them derived from measured gaps. They were 0.91 and 0.93 eV off (root mean square). Half of the valence offsets were within 0.38 eV, but 19 missed by over 1 eV, and the worst by 3.9 eV. Sorted afterwards, those with a face that is said to be made neutral by a partly filled plane, or with a warning of a field, did no better than predicting no change, and those with a gap of over 6 eV were about 1.2 eV off. The work and the dipole are unchecked. About a fifth of the library was added after this comparison: most of its magnets, ordered alloys and semimetals, every crystal of over 24 atoms, and those with Pr, Nd or a noble gas.", "properties": {"valence offset": {"bar": "missed, with a mean error in a change of 0.92 eV, against a bar of 0.35 and 1.76 for predicting no change", "least_change_taken_as_resolved": "0.95 eV"}, "conduction offset": {"bar": "missed, with a mean error in a change of 0.70 eV, against a bar of 0.35 and 1.42 for predicting no change", "least_change_taken_as_resolved": "0.95 eV"}}}, "known_limit": "Our DFT code often warns that a k-mesh, which is shifted off Γ, lacks the crystal's symmetry. For 107 bulk crystals with that warning, the HSE06 gaps were within 0.1 eV of VASP's. Its effect on the slabs is untested.", "warnings": ["Nothing tests how far the two crystals would react in time, or whether this interface could be grown. Other faces, endings or oxygen contents can give very different values."], "caution": "Some of these results are doubtful; see the notes after them.", "substrate": {"formula": "CaGe2O5", "space_group": "P-1", "lattice_lengths_A": [5.413, 5.526, 6.858], "face": "(10-1)", "cells_in_the_ending": 1, "outer_planes_before_relaxing": "O₂, Ca at 0.4 Å, Ge at 0.9 Å, Ca at 1.4 Å", "on_the_relaxed_bare_face": "each element's outermost atom lies at a depth of 0.0 Å for O, 0.6 Å for Ca and 1.0 Å for Ge", "hse06_gap_eV": 4.67, "r2scan_rvv10_gap_without_spin_orbit_coupling_eV": 3.48, "spin_orbit_coupling_included": true, "bare_ionisation_energy_eV": 6.76, "bare_electron_affinity_eV": 2.09}, "film": {"formula": "MgS", "space_group": "Fm-3m", "lattice_lengths_A": [5.18, 5.18, 5.18], "face": "(100)", "cells_in_the_ending": 1, "outer_planes_before_relaxing": "MgS, MgS at 2.6 Å", "on_the_relaxed_bare_face": "each element's outermost atom lies at a depth of 0.0 Å for S and 0.2 Å for Mg", "note": "The lattice lengths are the unstrained crystal's, and the bare levels the strained film's.", "hse06_gap_eV": 3.83, "r2scan_rvv10_gap_without_spin_orbit_coupling_eV": 3.46, "spin_orbit_coupling_included": false, "bare_ionisation_energy_eV": 6.01, "bare_electron_affinity_eV": 2.18}, "fit": "6 cells of MgS(100) on 2 of CaGe₂O₅(10-1), with [01-3] along [101], in 78.1 Å² and 212 atoms; the film is strained by +1.6% and −4.5% in the plane and +1.1% along its normal", "values": {"valence_offset_eV": 1.54, "conduction_offset_eV": 0.71, "work_of_separation_J_per_m2": 1.09, "shortest_distance_across_A": 1.96, "interface_dipole_eV": 0.79, "alignment": "staggered (type II), with the lower conduction edge in CaGe₂O₅ and the higher valence edge in MgS"}, "standard_errors": {}, "definitions": {"valence_offset_eV": "The film's valence edge less the substrate's.", "conduction_offset_eV": "The film's conduction edge less the substrate's.", "work_of_separation_J_per_m2": "The energy to part the interface into two relaxed slabs, with the film still strained.", "shortest_distance_across_A": "The shortest distance between an atom of the substrate and one of the film.", "interface_dipole_eV": "How far joining raises the film's levels against the substrate's, from where a common vacuum level puts them."}, "search": ["the learned potential PET-MAD, with D3's dispersion, relaxed 32 placings of 2 pairs of endings, and has a work of separation of 1.14 J/m² for this one", "CaGe₂O₅ ends, before relaxing and in one cell of its face, in O₂, Ca at 0.4 Å, Ge at 0.9 Å, Ca at 1.4 Å", "MgS ends, before relaxing and in one cell of its face, in MgS, MgS at 2.6 Å"], "other_endings": ["in the same DFT with CaGe₂O₅ ending in O₃, Ge at 0.7 Å, Ge at 1.0 Å, Ge at 1.3 Å, which ranks 0.09 J/m² behind: valence offset +1.95 eV, conduction offset +1.12 eV, dipole −1.11 eV and work of separation 0.99 J/m², with a bare ionisation energy of 9.07 eV for CaGe₂O₅ and Mg–O nearest across (its joined cell's furthest atom, of S, moved 1.41 Å; less sure, for a rearranged joined cell and the start of a reaction or of mixing)"], "bonding": "shortest distance across 1.96 Å (Mg–O, the film's atom first); contacts within 1.17 times their covalent radii and 0.7 Å of both atoms' shortest: Mg–O 3.8 per nm² at 1.96–2.04 Å, S–Ca 3.8 per nm² at 2.81–3.18 Å, Mg–Ca 1.3 per nm² at 3.40 Å", "structure": {"cell_A": [[-3.35, 7.068, 0.0], [-7.701, -7.068, 0.0], [0.0, 0.0, 50.4]], "symbols": "O O O Ge Ge Ge O O O O O Ca Ge Ca O O O O O Ge Ge Ge O O O O O Ca Ge Ca O O O O O Ge Ge Ge O O O O O Ca Ge Ca O O O O O Ge Ge Ge O O O O O Ca Ge Ca O O O O O Ge Ge Ge O O O O O Ca Ge Ca O O O O O Ge Ge Ge O O O O O Ca Ge Ca O O O O O Ge Ge Ge O O O O O Ca Ge Ca O O O O O Ge Ge Ge O O O O O Ca Ge Ca O O Mg S Mg S Mg S Mg S Mg S Mg S Mg S Mg S Mg S Mg S Mg S Mg S Mg S Mg S Mg S Mg S Mg S Mg S Mg S Mg S Mg S Mg S Mg S Mg S Mg S Mg S Mg S Mg S Mg S Mg S Mg S Mg S Mg S Mg S Mg S Mg S Mg S Mg S Mg S Mg S Mg S Mg S", "substrate_atoms": 128, "positions_from_the_learned_potential_A": [[-6.93, -1.49, 7.16], [-2.62, 1.13, 7.32], [-9.82, -1.22, 7.27], [-8.28, -0.58, 7.8], [-3.42, 5.04, 8.15], [-1.44, 2.23, 8.13], [-7.66, -4.02, 8.01], [-0.8, 1.01, 9.28], [-2.72, 3.45, 8.68], [-8.5, -0.57, 9.57], [-6.02, -1.58, 9.8], [-4.27, 1.93, 9.82], [-6.96, -0.1, 10.58], [-9.71, -1.93, 11.1], [-2.43, 1.23, 11.35], [-5.27, 0.24, 11.42], [-3.53, 3.44, 11.82], [-7.54, -1.27, 12.02], [-8.55, -3.82, 11.95], [-7.15, -2.92, 12.5], [-2.29, 2.27, 12.82], [-5.13, 0.4, 13.14], [-3.73, 1.3, 13.66], [-10.28, -1.25, 13.67], [-1.04, 1.14, 13.8], [-7.01, -2.79, 14.24], [-2.24, 3.32, 14.31], [-8.07, -0.54, 14.63], [-3.17, 4.64, 15.13], [-8.15, -4.31, 15.64], [-6.28, -1.1, 15.95], [-9.21, -2.06, 16.02], [-1.95, 1.08, 16.47], [-3.76, 3.47, 16.59], [-4.79, 0.92, 16.61], [-3.39, 1.82, 17.12], [-6.23, -0.05, 17.45], [-9.07, -1.92, 17.77], [-7.67, -1.02, 18.28], [-8.7, -3.57, 18.3], [-2.81, 5.89, 18.43], [-3.25, 1.96, 18.87], [-0.65, 0.99, 18.94], [-6.48, -2.86, 19.26], [-1.57, 2.33, 19.76], [-4.43, 0.4, 20.26], [-2.59, 3.6, 20.58], [-7.68, -4.34, 20.72], [-3.76, 5.79, 21.03], [-2.21, 1.12, 21.23], [-8.78, -1.37, 21.06], [-7.4, -0.5, 21.71], [-2.43, 4.73, 21.96], [-7.49, -4.37, 22.52], [-3.98, 3.74, 22.96], [-4.89, 1.18, 22.91], [-8.92, -3.32, 22.93], [-7.34, -0.33, 23.41], [-10.21, -1.4, 23.51], [-2.59, 1.95, 23.73], [-5.11, 0.15, 24.4], [-8.36, -1.75, 24.73], [-8.08, -5.13, 24.16], [-3.53, 0.42, 25.21], [-4.76, 5.58, 7.16], [-8.14, 1.13, 7.32], [-4.29, -1.22, 7.27], [-2.76, -0.58, 7.8], [-5.59, -2.03, 8.15], [-6.96, 2.23, 8.13], [-5.49, 3.05, 8.01], [-6.33, 1.01, 9.28], [-4.9, -3.62, 8.68], [-2.98, -0.57, 9.57], [-3.84, 5.49, 9.8], [-6.45, -5.14, 9.82], [-1.44, -0.1, 10.58], [-4.19, -1.93, 11.1], [-7.96, 1.23, 11.35], [-7.44, -6.82, 11.42], [-5.7, -3.63, 11.82], [-2.01, -1.27, 12.02], [-6.37, 3.25, 11.95], [-4.97, 4.15, 12.5], [-7.81, 2.27, 12.82], [-7.31, -6.67, 13.14], [-9.25, 1.3, 13.66], [-4.76, -1.25, 13.67], [-6.57, 1.14, 13.8], [-4.83, 4.28, 14.24], [-4.41, -3.75, 14.31], [-2.54, -0.54, 14.63], [-5.35, -2.42, 15.13], [-5.98, 2.76, 15.64], [-4.1, 5.97, 15.95], [-3.68, -2.06, 16.02], [-7.47, 1.08, 16.47], [-5.94, -3.6, 16.59], [-6.97, -6.15, 16.61], [-8.91, 1.82, 17.12], [-0.7, -0.05, 17.45], [-3.55, -1.92, 17.77], [-2.14, -1.02, 18.28], [-6.52, 3.5, 18.3], [-4.98, -1.18, 18.43], [-8.77, 1.96, 18.87], [-6.18, 0.99, 18.94], [-4.31, 4.21, 19.26], [-7.12, 2.32, 19.76], [-9.9, 0.47, 20.19], [-4.7, -3.43, 20.64], [-5.46, 2.72, 20.67], [-5.92, -1.3, 21.18], [-7.6, 1.14, 21.12], [-3.28, -1.42, 21.45], [-1.81, -0.52, 21.72], [-4.77, -2.46, 22.18], [-5.35, 2.84, 22.4], [-6.08, -3.45, 23.07], [-6.67, -6.05, 22.43], [-6.77, 3.47, 23.23], [-1.51, -0.29, 23.46], [-4.68, -1.45, 23.77], [-8.14, 1.73, 24.27], [-10.78, 0.25, 23.88], [-2.63, -1.77, 24.73], [-6.37, 0.7, 25.43], [-9.7, 0.28, 25.28], [-2.74, 4.0, 43.05], [-8.68, -4.84, 43.24], [-8.68, -4.84, 40.61], [-6.76, -3.07, 40.53], [-10.27, 0.46, 37.94], [-8.68, -4.84, 37.94], [-8.68, -4.84, 35.32], [-2.91, 0.46, 35.32], [-10.27, 0.46, 32.7], [-8.68, -4.84, 32.7], [-8.71, -4.88, 29.98], [-10.28, 0.45, 29.99], [-10.23, 0.49, 27.17], [-8.72, -4.8, 27.35], [-6.59, 0.46, 43.05], [-4.83, -1.31, 43.24], [-4.83, -1.3, 40.61], [-2.91, 0.46, 40.53], [-6.42, 4.0, 37.94], [-4.83, -1.3, 37.94], [-4.83, -1.3, 35.32], [-6.76, -3.07, 35.32], [-6.42, 4.0, 32.7], [-4.83, -1.3, 32.7], [-4.82, -1.28, 30.04], [-6.42, 4.01, 30.2], [-6.45, 3.97, 27.81], [-4.84, -1.41, 27.43], [-6.42, 4.0, 43.05], [-4.66, 2.23, 43.24], [-4.66, 2.23, 40.61], [-2.74, 3.99, 40.53], [-2.91, 0.46, 37.94], [-4.66, 2.23, 37.94], [-4.66, 2.23, 35.32], [-6.59, 0.46, 35.32], [-2.91, 0.46, 32.7], [-4.66, 2.23, 32.7], [-4.65, 2.21, 30.07], [-2.9, 0.45, 30.04], [-3.04, 0.52, 27.18], [-4.66, 2.36, 27.53], [-2.91, 0.46, 43.05], [-4.5, 5.76, 43.24], [-4.5, 5.76, 40.61], [-10.27, 0.46, 40.53], [-2.74, 4.0, 37.94], [-4.5, 5.76, 37.94], [-4.5, 5.76, 35.32], [-6.42, 4.0, 35.32], [-2.74, 4.0, 32.7], [-4.5, 5.76, 32.7], [-4.5, 5.81, 30.08], [-2.74, 4.03, 30.15], [-2.77, 4.01, 27.7], [-4.57, 5.73, 27.18], [-10.27, 0.46, 43.05], [-8.52, -1.31, 43.24], [-8.51, -1.3, 40.61], [-6.59, 0.46, 40.53], [-6.76, -3.07, 37.94], [-8.51, -1.3, 37.94], [-8.51, -1.3, 35.32], [-2.74, 4.0, 35.32], [-6.76, -3.07, 32.7], [-8.51, -1.3, 32.7], [-8.5, -1.29, 30.08], [-6.75, -3.1, 30.17], [-6.75, -3.14, 27.72], [-8.47, -1.39, 27.5], [-6.76, -3.07, 43.05], [-8.35, 2.23, 43.24], [-8.35, 2.23, 40.61], [-6.42, 3.99, 40.53], [-6.59, 0.46, 37.94], [-8.35, 2.23, 37.94], [-8.35, 2.23, 35.32], [-10.27, 0.46, 35.32], [-6.59, 0.46, 32.7], [-8.35, 2.23, 32.7], [-8.37, 2.18, 30.05], [-6.59, 0.46, 30.06], [-6.5, 0.52, 27.38], [-8.31, 2.29, 27.36]], "relaxed_positions_A": [[-6.93, -1.49, 7.16], [-2.62, 1.13, 7.32], [-9.82, -1.22, 7.27], [-8.28, -0.58, 7.8], [-3.42, 5.04, 8.15], [-1.44, 2.23, 8.13], [-7.66, -4.02, 8.01], [-0.8, 1.01, 9.28], [-2.72, 3.45, 8.68], [-8.5, -0.57, 9.57], [-6.02, -1.58, 9.8], [-4.27, 1.93, 9.82], [-6.96, -0.1, 10.58], [-9.71, -1.93, 11.1], [-2.43, 1.23, 11.35], [-5.27, 0.24, 11.42], [-3.53, 3.44, 11.82], [-7.54, -1.27, 12.02], [-8.55, -3.82, 11.95], [-7.15, -2.92, 12.5], [-2.29, 2.27, 12.82], [-5.13, 0.4, 13.14], [-3.73, 1.3, 13.66], [-10.28, -1.25, 13.67], [-1.04, 1.14, 13.8], [-7.01, -2.79, 14.24], [-2.24, 3.32, 14.31], [-8.07, -0.54, 14.63], [-3.17, 4.64, 15.13], [-8.15, -4.31, 15.64], [-6.28, -1.1, 15.95], [-9.21, -2.06, 16.02], [-1.95, 1.08, 16.47], [-3.76, 3.47, 16.59], [-4.79, 0.92, 16.61], [-3.39, 1.82, 17.12], [-6.23, -0.05, 17.45], [-9.07, -1.92, 17.77], [-7.67, -1.02, 18.28], [-8.7, -3.57, 18.3], [-2.81, 5.89, 18.43], [-3.25, 1.96, 18.87], [-0.65, 0.99, 18.94], [-6.48, -2.86, 19.26], [-1.57, 2.33, 19.76], [-4.44, 0.41, 20.27], [-2.59, 3.6, 20.57], [-7.68, -4.35, 20.72], [-3.77, 5.79, 21.03], [-2.2, 1.12, 21.22], [-8.79, -1.37, 21.06], [-7.4, -0.5, 21.72], [-2.43, 4.73, 21.96], [-7.49, -4.37, 22.53], [-3.97, 3.73, 22.96], [-4.9, 1.18, 22.9], [-8.92, -3.31, 22.93], [-7.35, -0.35, 23.42], [-10.22, -1.4, 23.5], [-2.59, 1.95, 23.73], [-5.11, 0.15, 24.4], [-8.39, -1.76, 24.72], [-8.08, -5.14, 24.16], [-3.53, 0.43, 25.2], [-4.76, 5.58, 7.16], [-8.14, 1.13, 7.32], [-4.29, -1.22, 7.27], [-2.76, -0.58, 7.8], [-5.59, -2.03, 8.15], [-6.96, 2.23, 8.13], [-5.49, 3.05, 8.01], [-6.33, 1.01, 9.28], [-4.9, -3.62, 8.68], [-2.98, -0.57, 9.57], [-3.84, 5.49, 9.8], [-6.45, -5.14, 9.82], [-1.44, -0.1, 10.58], [-4.19, -1.93, 11.1], [-7.96, 1.23, 11.35], [-7.44, -6.82, 11.42], [-5.7, -3.63, 11.82], [-2.01, -1.27, 12.02], [-6.37, 3.25, 11.95], [-4.97, 4.15, 12.5], [-7.81, 2.27, 12.82], [-7.31, -6.67, 13.14], [-9.25, 1.3, 13.66], [-4.76, -1.25, 13.67], [-6.57, 1.14, 13.8], [-4.83, 4.28, 14.24], [-4.41, -3.75, 14.31], [-2.54, -0.54, 14.63], [-5.35, -2.42, 15.13], [-5.98, 2.76, 15.64], [-4.1, 5.97, 15.95], [-3.68, -2.06, 16.02], [-7.47, 1.08, 16.47], [-5.94, -3.6, 16.59], [-6.97, -6.15, 16.61], [-8.91, 1.82, 17.12], [-0.7, -0.05, 17.45], [-3.55, -1.92, 17.77], [-2.14, -1.02, 18.28], [-6.52, 3.5, 18.3], [-4.98, -1.18, 18.43], [-8.77, 1.96, 18.87], [-6.18, 0.99, 18.94], [-4.31, 4.21, 19.26], [-7.12, 2.31, 19.77], [-9.91, 0.48, 20.2], [-4.7, -3.43, 20.63], [-5.46, 2.72, 20.67], [-5.92, -1.31, 21.18], [-7.59, 1.13, 21.13], [-3.28, -1.41, 21.44], [-1.81, -0.52, 21.72], [-4.77, -2.46, 22.18], [-5.35, 2.84, 22.4], [-6.07, -3.45, 23.06], [-6.67, -6.05, 22.43], [-6.77, 3.47, 23.22], [-1.51, -0.28, 23.46], [-4.68, -1.44, 23.76], [-8.14, 1.72, 24.24], [-10.78, 0.25, 23.89], [-2.64, -1.77, 24.72], [-6.37, 0.73, 25.43], [-9.69, 0.27, 25.28], [-2.74, 3.99, 43.07], [-8.68, -4.84, 43.27], [-8.68, -4.84, 40.63], [-6.76, -3.07, 40.55], [-10.28, 0.46, 37.96], [-8.68, -4.84, 37.96], [-8.68, -4.84, 35.34], [-2.91, 0.46, 35.34], [-10.28, 0.46, 32.72], [-8.68, -4.84, 32.72], [-8.71, -4.88, 30.0], [-10.29, 0.45, 30.0], [-10.22, 0.49, 27.17], [-8.72, -4.8, 27.34], [-6.59, 0.46, 43.07], [-4.83, -1.31, 43.27], [-4.83, -1.3, 40.63], [-2.91, 0.46, 40.55], [-6.42, 4.0, 37.96], [-4.83, -1.3, 37.96], [-4.83, -1.3, 35.34], [-6.76, -3.07, 35.34], [-6.42, 4.0, 32.72], [-4.83, -1.3, 32.72], [-4.83, -1.28, 30.06], [-6.42, 4.01, 30.21], [-6.45, 3.97, 27.81], [-4.84, -1.4, 27.43], [-6.43, 3.99, 43.07], [-4.67, 2.23, 43.27], [-4.67, 2.23, 40.63], [-2.74, 3.99, 40.55], [-2.91, 0.46, 37.96], [-4.67, 2.23, 37.96], [-4.67, 2.23, 35.34], [-6.59, 0.46, 35.34], [-2.91, 0.46, 32.72], [-4.67, 2.23, 32.72], [-4.65, 2.21, 30.1], [-2.9, 0.45, 30.04], [-3.03, 0.52, 27.17], [-4.65, 2.35, 27.54], [-2.91, 0.46, 43.07], [-4.5, 5.76, 43.27], [-4.5, 5.76, 40.63], [-10.28, 0.46, 40.55], [-2.74, 4.0, 37.96], [-4.5, 5.76, 37.96], [-4.5, 5.76, 35.34], [-6.42, 4.0, 35.34], [-2.74, 4.0, 32.72], [-4.5, 5.76, 32.72], [-4.5, 5.81, 30.11], [-2.74, 4.03, 30.16], [-2.77, 4.01, 27.7], [-4.56, 5.73, 27.16], [-10.28, 0.46, 43.07], [-8.52, -1.31, 43.27], [-8.52, -1.3, 40.63], [-6.59, 0.46, 40.55], [-6.76, -3.07, 37.96], [-8.52, -1.3, 37.96], [-8.52, -1.3, 35.34], [-2.74, 4.0, 35.34], [-6.76, -3.07, 32.72], [-8.52, -1.3, 32.72], [-8.5, -1.29, 30.1], [-6.76, -3.1, 30.18], [-6.74, -3.13, 27.73], [-8.47, -1.39, 27.5], [-6.76, -3.07, 43.07], [-8.35, 2.23, 43.27], [-8.35, 2.23, 40.63], [-6.43, 3.99, 40.55], [-6.59, 0.46, 37.96], [-8.35, 2.23, 37.96], [-8.35, 2.23, 35.34], [-10.28, 0.46, 35.34], [-6.59, 0.46, 32.72], [-8.35, 2.23, 32.72], [-8.37, 2.18, 30.08], [-6.59, 0.46, 30.06], [-6.5, 0.52, 27.38], [-8.32, 2.29, 27.36]], "largest_force_eV_per_A": 0.045}, "notes_on_the_results": {"warnings": ["The joined cell has rearranged, moving an atom of O in CaGe₂O₅ by 1.3 Å, and another search could end elsewhere.", "Alone, the slab of CaGe₂O₅ has rearranged, moving an atom of O by 1.3 Å. Its bare levels are that slab's, and the work is measured against it."]}, "run_times": ["structure search with the learned potential PET-MAD and D3 (212 atoms): 676 s on 16 vCPUs (AMD EPYC).", "r²SCAN+rVV10 potentials and edges of a bulk crystal in our DFT code, 2 runs (2 to 16 atoms): 3 to 7 s each on 16 vCPUs (AMD EPYC).", "HSE06 band edges of a bulk crystal in our DFT code, 2 runs (2 to 16 atoms): 4 to 16 s each on 16 vCPUs (AMD EPYC).", "r²SCAN+rVV10 relaxation of a slab in our DFT code, 5 runs (84 to 212 atoms): 74 to 480 s each on 16 vCPUs (Intel Xeon).", "r²SCAN+rVV10 single point of a slab in our DFT code, 5 runs (84 to 212 atoms): 25 to 736 s each on 16 vCPUs (Intel Xeon)."]}